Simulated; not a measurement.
{"series": "Adsorption of the compounds MCl5 on Ru(0001), with a full layer of H in fcc hollows", "what_changes": "the central atom M", "about": "These values are gathered from the members' own records, and the series may have further members that aren't given here. A pair of members is compared in the methods that have both. The methods disagree on it if two put it in opposite orders, each by more than any stated margin, and it's otherwise too close to tell if one is within that margin. Signs are counted likewise. A percentage is null where the mean size is within the margin. Agreement between methods doesn't show that they're right.", "quantities": [{"quantity": "adsorption energy, in eV", "methods_and_checks": ["Plane-wave PAW DFT, with one adsorbate in a periodic slab's cell. A learned potential proposed the poses, r²SCAN+rVV10 relaxed the best, and the other functionals took its lowest structure, which they relaxed again on metals and left as it was elsewhere, so another form may be lower in them. Each value is for the lowest structure found in which the adsorbate stays whole, counted from the clean slab and the free adsorbate, and is negative for binding. A member that reacted in every start, or in effect in its lowest structure, is missing. Reactions weren't searched for and no barrier was calculated, so a member with no remark on a lower product may be only metastable too. Members can also differ in their cell, as each one's coverage shows, and unlike surfaces in their slab's thickness and in how fully they're ended."], "members": [{"member": "NbCl5", "note": "1.0 per nm²; no bond to the surface; its class is unchecked against measurements", "r²SCAN+rVV10": -0.62, "rev-vdW-DF2": -0.5, "vdW-DF2": -0.48}, {"member": "MoCl5", "note": "1.0 per nm²; Cl partly bonded to the surface's Ru at 3.00 Å; its class is unchecked against measurements", "r²SCAN+rVV10": -0.84, "rev-vdW-DF2": -0.66, "vdW-DF2": -0.67}, {"member": "TaCl5", "note": "1.0 per nm²; no bond to the surface; its class is unchecked against measurements", "r²SCAN+rVV10": -0.59, "rev-vdW-DF2": -0.46, "vdW-DF2": -0.44}, {"member": "WCl5", "note": "1.0 per nm²; no bond to the surface; its class is unchecked against measurements", "r²SCAN+rVV10": -0.61, "rev-vdW-DF2": -0.54, "vdW-DF2": -0.52}], "agreement": {"margin": 0.05, "all methods": {"on_each_member's_sign": {"agree": 4, "disagree": 0}, "on_each_pair's_order": {"agree": 3, "disagree": 0, "too_close_to_tell": 3}}, "rev-vdW-DF2 against r²SCAN+rVV10": {"on_each_member's_sign": {"agree": 4, "disagree": 0}, "on_each_pair's_order": {"agree": 3, "disagree": 0, "too_close_to_tell": 3}, "mean_difference": 0.125, "mean_absolute_difference_as_percent_of_the_mean_size": 18.8, "mean_absolute_difference_in_changes_between_members_as_percent_of_their_mean_size": 44.7}, "vdW-DF2 against r²SCAN+rVV10": {"on_each_member's_sign": {"agree": 4, "disagree": 0}, "on_each_pair's_order": {"agree": 3, "disagree": 0, "too_close_to_tell": 3}, "mean_difference": 0.137, "mean_absolute_difference_as_percent_of_the_mean_size": 20.7, "mean_absolute_difference_in_changes_between_members_as_percent_of_their_mean_size": 32.9}}}]}